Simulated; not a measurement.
{"series": "Core-level shifts of the host's atoms around native defects in zinc-blende ZnSe", "what_changes": "the defect, its site and its charge", "about": "These values are gathered from the members' own records, and the series may have further members that aren't given here. A pair of members is compared in the methods that have both. The methods disagree on it if two put it in opposite orders, each by more than any stated margin, and it's otherwise too close to tell if one is within that margin. Signs are counted likewise. A percentage is null where the mean size is within the margin. Agreement between methods doesn't show that they're right.", "quantities": [{"quantity": "the Zn 2p shift of the defect's own Zn, or else of the one whose bonds it changes most, or if our count of bonds finds none, of the one within 5.5 Å that has the largest initial-state shift, against its own site in the perfect crystal (or, if it's on none, the mean of the sites), in eV", "methods_and_checks": ["Each is a ΔSCF shift in VASP, with a whole core hole, on r²SCAN's structure in a cell of 216 sites, and is positive for a higher binding energy. A small v is a vacancy. This method missed its lab check: r²SCAN's shifts of hosts' atoms were a mean 56% off those measured for the same bonds at surfaces, at interfaces and in films, mostly too large at charged defects and too small at neutral ones, and its shifts of guests were 89% off. That of Si–H in silicon had the wrong sign, and no metal's line was checked."], "members": [{"member": "Se_Zn(+2)", "note": "The Zn is on or near a site of its own, 4.1 Å from the nearest part of the defect, and has 4 Se at 2.43 to 2.55 Å. It was chosen for its initial-state shift.", "r²SCAN": 0.71, "HSE06": 0.74, "PBEsol": 0.67}, {"member": "Se_Zn(0)", "note": "The Zn is on or near a site of its own, 4.7 Å from the nearest part of the defect, and has 4 Se at 2.37 to 2.49 Å. It was chosen for its initial-state shift.", "r²SCAN": -0.26, "HSE06": -0.26, "PBEsol": -0.23}, {"member": "Se_i(0)", "note": "The Zn is on or near a site of its own, 2.5 Å from the nearest part of the defect, and has 4 Se at 2.42 to 2.49 Å. It was chosen for its initial-state shift.", "r²SCAN": -0.09, "HSE06": -0.08, "PBEsol": -0.11}, {"member": "v_Se(+2)", "note": "The Zn is on or near a site of its own, 3.1 Å from the nearest part of the defect, and has 3 Se at 2.37 Å.", "r²SCAN": 1.2, "HSE06": 1.24, "PBEsol": 1.12}, {"member": "v_Se(0)", "note": "The Zn is on or near a site of its own, 1.9 Å from the nearest part of the defect, and has 3 Se at 2.52 to 2.60 Å and 2 Zn at 2.92 to 2.93 Å.", "r²SCAN": 0.02, "HSE06": 0.05, "PBEsol": -0.02}, {"member": "v_Se–v_Se(+2)", "note": "The Zn is part of the defect itself, on no site of Zn's own or sharing one, and has 2 Zn at 2.57 to 3.28 Å and 2 Se at 2.58 to 2.75 Å.", "r²SCAN": 0.73, "HSE06": 0.78, "PBEsol": 0.65}, {"member": "v_Se–v_Se(0)", "note": "The Zn is part of the defect itself, on no site of Zn's own or sharing one, and has 1 Zn at 2.46 Å and 2 Se at 2.58 Å. Another Zn shifts the other way, by +0.45 eV in r²SCAN.", "r²SCAN": -0.06, "HSE06": -0.04, "PBEsol": -0.09}, {"member": "v_Se–v_Zn(-2)", "note": "The Zn is on or near a site of its own, 1.8 Å from the nearest part of the defect, and has 3 Se at 2.55 to 2.61 Å and 2 Zn at 2.89 Å.", "r²SCAN": -0.54, "HSE06": -0.52, "PBEsol": -0.55}, {"member": "v_Se–v_Zn(0)", "note": "The Zn is on or near a site of its own, 3.0 Å from the nearest part of the defect, and has 3 Se at 2.37 to 2.39 Å.", "r²SCAN": 0.66, "HSE06": 0.69, "PBEsol": 0.6}, {"member": "v_Zn(-2)", "note": "The Zn is on or near a site of its own, 3.9 Å from the nearest part of the defect, and has 4 Se at 2.38 to 2.49 Å. It was chosen for its initial-state shift.", "r²SCAN": -0.79, "HSE06": -0.81, "PBEsol": -0.74}, {"member": "v_Zn–v_Zn(-2)", "note": "The Zn is on or near a site of its own, 4.3 Å from the nearest part of the defect, and has 3 Se at 2.37 to 2.40 Å. Another Zn's initial-state shift in r²SCAN is the other way, -1.07 eV against this one's +0.14.", "r²SCAN": 0.18, "HSE06": 0.21, "PBEsol": 0.12}], "agreement": {"margin": 0.1, "all methods": {"on_each_member's_sign": {"agree": 8, "disagree": 0, "too_close_to_tell": 3}, "on_each_pair's_order": {"agree": 49, "disagree": 0, "too_close_to_tell": 6}}, "HSE06 against r²SCAN": {"on_each_member's_sign": {"agree": 8, "disagree": 0, "too_close_to_tell": 3}, "on_each_pair's_order": {"agree": 50, "disagree": 0, "too_close_to_tell": 5}, "mean_difference": 0.0218, "mean_absolute_difference_as_percent_of_the_mean_size": 5.3, "mean_absolute_difference_in_changes_between_members_as_percent_of_their_mean_size": 3.0}, "PBEsol against r²SCAN": {"on_each_member's_sign": {"agree": 8, "disagree": 0, "too_close_to_tell": 3}, "on_each_pair's_order": {"agree": 49, "disagree": 0, "too_close_to_tell": 6}, "mean_difference": -0.0309, "mean_absolute_difference_as_percent_of_the_mean_size": 9.5, "mean_absolute_difference_in_changes_between_members_as_percent_of_their_mean_size": 6.8}}}, {"quantity": "the Se 3d shift of any Se that is bonded to H, or else of the defect's own Se, or else of the one whose bonds it changes most, or if our count of bonds finds none, of the one within 5.5 Å that has the largest initial-state shift, against its own site in the perfect crystal (or, if it's on none, the mean of the sites), in eV", "methods_and_checks": ["Each is a ΔSCF shift in VASP, with a whole core hole, on r²SCAN's structure in a cell of 216 sites, and is positive for a higher binding energy. A small v is a vacancy. This method missed its lab check: r²SCAN's shifts of hosts' atoms were a mean 56% off those measured for the same bonds at surfaces, at interfaces and in films, mostly too large at charged defects and too small at neutral ones, and its shifts of guests were 89% off. That of Si–H in silicon had the wrong sign, and no metal's line was checked."], "members": [{"member": "Se_Zn(0)", "note": "The Se is part of the defect itself, on no site of Se's own or sharing one, and has 3 Se at 2.56 Å. Another Se shifts the other way, by -0.83 eV in r²SCAN.", "r²SCAN": 0.6, "HSE06": 0.82, "PBEsol": 0.45}, {"member": "Se_i(0)", "note": "The Se is part of the defect itself, on no site of Se's own or sharing one, and has 1 Se at 2.33 Å and 2 Zn at 2.37 to 2.47 Å.", "r²SCAN": -0.24, "HSE06": -0.2, "PBEsol": -0.27}, {"member": "v_Se(+2)", "note": "The Se is on or near a site of its own, 4.0 Å from the nearest part of the defect, and has 4 Zn at 2.37 to 2.49 Å. It was chosen for its initial-state shift.", "r²SCAN": 0.76, "HSE06": 0.78, "PBEsol": 0.72}, {"member": "v_Se(0)", "note": "The Se is on or near a site of its own, 4.0 Å from the nearest part of the defect, and has 4 Zn at 2.38 to 2.48 Å. It was chosen for its initial-state shift.", "r²SCAN": 0.18, "HSE06": 0.18, "PBEsol": 0.15}, {"member": "v_Se–v_Se(+2)", "note": "The Se is on or near a site of its own, 4.0 Å from the nearest part of the defect, and has 4 Zn at 2.38 to 2.53 Å. It was chosen for its initial-state shift.", "r²SCAN": 0.91, "HSE06": 0.93, "PBEsol": 0.85}, {"member": "v_Se–v_Se(0)", "note": "The Se is on or near a site of its own, 4.0 Å from the nearest part of the defect, and has 4 Zn at 2.40 to 2.48 Å. It was chosen for its initial-state shift. Another Se's initial-state shift in r²SCAN is the other way, -0.15 eV against this one's +0.22.", "r²SCAN": 0.2, "HSE06": 0.21, "PBEsol": 0.18}, {"member": "v_Se–v_Zn(-2)", "note": "The Se is on or near a site of its own, 2.3 Å from the nearest part of the defect, and has 3 Zn at 2.38 to 2.39 Å.", "r²SCAN": -1.34, "HSE06": -1.38, "PBEsol": -1.25}, {"member": "v_Se–v_Zn(0)", "note": "The Se is on or near a site of its own, 2.3 Å from the nearest part of the defect, and has 3 Zn at 2.38 to 2.40 Å.", "r²SCAN": -0.76, "HSE06": -0.79, "PBEsol": -0.69}, {"member": "v_Zn(-2)", "note": "The Se is on or near a site of its own, 2.3 Å from the nearest part of the defect, and has 3 Zn at 2.38 Å.", "r²SCAN": -1.35, "HSE06": -1.4, "PBEsol": -1.25}, {"member": "v_Zn–v_Zn(-2)", "note": "The Se is on or near a site of its own, 1.9 Å from the nearest part of the defect, and has 1 Se at 2.44 Å and 2 Zn at 2.49 Å. With the hole the lowest empty level lies only 0.15 eV in r²SCAN and 0.13 eV in PBEsol above the highest filled one, at this k-point, and the far atoms feel only part of the charge that they do of a hole in the perfect crystal (73% in PBEsol). So some charge may have fallen towards that hole, or another final state may lie close by, and this shift is less sure.", "r²SCAN": -0.18, "HSE06": -0.09, "PBEsol": -0.23}], "agreement": {"margin": 0.1, "all methods": {"on_each_member's_sign": {"agree": 9, "disagree": 0, "too_close_to_tell": 1}, "on_each_pair's_order": {"agree": 41, "disagree": 0, "too_close_to_tell": 4}}, "HSE06 against r²SCAN": {"on_each_member's_sign": {"agree": 9, "disagree": 0, "too_close_to_tell": 1}, "on_each_pair's_order": {"agree": 41, "disagree": 0, "too_close_to_tell": 4}, "mean_difference": 0.028, "mean_absolute_difference_as_percent_of_the_mean_size": 8.0, "mean_absolute_difference_in_changes_between_members_as_percent_of_their_mean_size": 8.6}, "PBEsol against r²SCAN": {"on_each_member's_sign": {"agree": 10, "disagree": 0}, "on_each_pair's_order": {"agree": 42, "disagree": 0, "too_close_to_tell": 3}, "mean_difference": -0.012, "mean_absolute_difference_as_percent_of_the_mean_size": 9.8, "mean_absolute_difference_in_changes_between_members_as_percent_of_their_mean_size": 9.1}}}]}